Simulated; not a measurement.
{"film": "amorphous InGaZnO₄ of low density (4.75 g/cm³)", "defect": "one added O", "series": "Added O atoms in amorphous InGaZnO₄ of low density (4.75 g/cm³), from site to site", "method": "Plane-wave PAW DFT in our DFT code, at the one k-point (¼, ¼, ¼) and at the film's own fixed lattice. r²SCAN found the structures, with the middle of a smooth cutoff at 330 eV in the searches and then at 540 eV. HSE06, DD-PBE0 and HISS are single points at those structures, at 510 eV. DD-PBE0 has 1/ε∞ = 0.337 of exact exchange, by the film's calculated ε∞, and HISS is a double range-separated hybrid. An even number of electrons was relaxed without spin, and then tested for a lower magnetic state in r²SCAN, but in the hybrids only at a peroxide's saddles with a narrow gap. \"HSE06, relaxed\" is no single point, but has each structure converged again in HSE06. At each charge DFT relaxed starting structures about the site. Where a first round of those gave a form of the wanted sort, with an even number of electrons, a learned potential proposed more. The lowest form of that sort was taken, which needn't be the lowest in the cell. Where hops were searched, it then settled, step by step, into any lower minimum that it reaches with its charge kept, either over less than 0.2 eV or, if that minimum is no hop away, by a way no higher than its lowest hop. The film wasn't annealed about it. At −2 the added O is an oxide ion like the rest, and is taken to be the one that is left over when all O are matched to the perfect film's sites by the least movement. At 0 two O are bonded, as a peroxide. The first starts lay within about 3.5 Å of the chosen O, and were followed wherever they relaxed to. The charge −1, which has one hole within 4.2 Å of the added O, was searched from their forms. A single hole counts as trapped if two atoms have at least 0.45 of its spin in r²SCAN, by Hirshfeld's moments. r²SCAN tends to spread a hole, and to distort the film too little about it. It may find none where a hybrid would, and the hybrids' single points may bind one too weakly. That, or a missed form, would make the correlation energy U too low. So a hole was also relaxed in HSE06 directly, with the metals pushed back from one O near the defect, and the spin set there. It began from r²SCAN's lowest minimum, or from the form with no hole, and r²SCAN's starts may include its result. In \"HSE06, relaxed\", levels and comparisons between sites take the lower of the two forms, unless that hole went over 4.2 Å away. Where it's over 0.1 eV the lower, those comparisons leave out the other methods' values that involve this charge, as a film's means always do. They leave out those values in every method where HSE06's hole didn't stay at the defect, and r²SCAN's lies over 0.2 eV above one that spread or went elsewhere. A hop moves the defect by over 1.5 Å, or changes which anions are bonded to each other. It keeps its charge all the way, and in r²SCAN has a barrier back of at least 0.15 eV. Ways on which the charge leaves for a band weren't aimed at, and don't count. An oxide ion often moves by pushing on the next, so any O within 3 Å of it may make that move. But where the spare's own place moves no more than 1.5 Å, it's called a rearrangement, and isn't ranked among the ion's hops. A peroxide's paths were searched without spin, so a lower one on which its two holes part would be missed. A hop's barrier is r²SCAN's highest saddle over the start, with no zero-point energy or correction for images. Where it has several, those within 0.1 eV of that one were tested too, and some lower ones, as where its prefactor is large. So was every saddle at which a peroxide's bond is over 1.6 Å long, or shared with a third O, as the hybrids raise those. Its rate adds the waiting time over any of them that lengthens the wait by a quarter or more in some method. An untested one may still be the slowest. A rate is along that one way, and counts no time in any minimum but the start. A hop's end may fall further. A single hop may be undone, so these aren't the activation energies of diffusion. Climbing-image nudged elastic bands (NEBs) ran towards the likeliest neighbouring minima. A saddle was sought at each hump, and any that converged was relaxed down both sides, until saddles, or NEBs with no hump, joined the two ends, or a few rounds had run. The lowest hops found are given, with each sort of end in turn. Rates are from harmonic transition-state theory with quantum modes and no thermal expansion, times Skodje and Truhlar's tunnelling factor for a parabolic barrier. A prefactor is one saddle's rate divided by exp(−barrier/kT), so it includes the zero-point energy, which the barrier leaves out. Every method's rate has r²SCAN's prefactor, in which any other mode within 15 cm⁻¹ of zero counts as 15. The modes are the whole cell's, at the lower cutoff. Structures and charges are r²SCAN's. A way that was still unjoined after a few rounds of NEBs was dropped, unless those put it under every joined hop, in which case more were run. In, Ga and Zn count as bonded to O, F or N within 2.65, 2.35 and 2.5 Å, and to Cl within 0.35 more. Two anions are bonded within 2.1 Å, or 2.3 with Cl. A metal's count of O leaves out an added O₂. Its bond to O is broken or made if it passes that length by 0.15 Å on both sides.", "film's_making": "The film is modelled by 8 cubic, periodic and stoichiometric cells of 168 atoms, with no surface and no hydrogen of their own. A learned potential cooled each from a melt, at 10 K/ps from 1,900 to 700 K, in a swollen box that it then released, which left it less dense, with wider voids. r²SCAN relaxed the cells to zero pressure, though a cube keeps a shear stress of about 1 GPa, and aged them: it put a vacancy (neutral, and +2) or a proton at each O, or a hydride beside each metal atom, relaxed, undid that and relaxed again, and kept any form that was over 0.04 eV lower with no O–O or metal–metal bond. A wider search can still find lower ones. A sputtered or ALD film isn't made so, and its structure may differ.", "known_errors": "At 14 sites of seven such defects in two compositions, r²SCAN's search was repeated with about twice the starts and paths. Two, of F and Cl in an O's place, found lower starts and hadn't ended. Of the others' 14 lowest barriers, eight stayed within 0.05 eV, and six fell, by 3 to 23%, so a lower hop is often missed. Converged again in cells four times as large, in r²SCAN at the lower cutoff, 13 barriers moved by 0.06 eV (root mean square; 4% of their mean), and one of them by about 20%. Another, which moves 26 atoms, didn't converge there. At the same structures, 94 r²SCAN barriers, none of them O₂'s, differed in VASP by 0.05 eV (root mean square; 4% of their mean), and the oxide ion's by 9%. Against the RPA at the same structures, 131 barriers of F, Cl, N₂ and the oxide ion differed by 8% in r²SCAN, 4% in HSE06, 5% in DD-PBE0 and 14% in HISS (root mean squares, over their mean of 1.3 eV). But 31 of a peroxide were on average 5% under the RPA's in r²SCAN, and 28% over it in HSE06, 33% in DD-PBE0 and 55% in HISS. These defects' prefactors weren't tested, and nor was the harmonic approximation.", "lab_check": "We know of no measured barrier or rate that is surely this defect's, so these values are unchecked.", "cell": {"atoms": "In24 Ga24 Zn24 O96", "side_Å": 13.98, "film's_density_g/cm³": 4.75}, "site": "cell 8, site 141, an O that was chosen at random, apart from its cell's others", "charges": [{"charge": "−2", "start": {"it_is": "an oxide ion", "its_anions": [{"atom": "O", "its_metals_(and_how_many_O_each_has)": "Ga at 1.88 Å (5 O), Zn at 1.94 Å (5 O), In at 2.11 Å (5 O), In at 2.28 Å (6 O)", "Bader_charge_e": -1.3}]}, "other_charges'_lowest_forms,_with_electrons_at_the_conduction_edge": {"0": {"away_Å": 6.0, "over_this_start,_with_that_move_but_no_barrier_eV": {"r²SCAN": 1.67, "HSE06": 1.85, "DD-PBE0": 3.03, "HISS": 2.37, "HSE06, relaxed": 1.91}}, "−1": {"away_Å": 0.1, "over_this_start,_with_that_move_but_no_barrier_eV": {"r²SCAN": 1.0, "HSE06": 1.33, "DD-PBE0": 1.91, "HISS": 1.61, "HSE06, relaxed": 1.34}}}, "search": "22 relaxations at neighbouring places, 24 NEBs and 32 saddles, some of which may be the same", "hops": [{"hop": "the spare oxide ion moves on", "the_spare's_place_moves,_whichever_O_takes_it,_by_Å": 1.87, "saddles_on_the_way": 2, "film's_change": {"furthest_move": "O by 1.87 Å", "move_over_0.5_Å": "6 O, 1 In and 1 Zn", "bonds_broken": "2 In–O, 1 Ga–O and 1 Zn–O", "bonds_made": "1 In–O and 1 Zn–O"}, "saddle": {"its_unstable_mode_moves_most": "O", "moving_O's_metals": "Ga at 1.82 Å (4 O), Zn at 1.84 Å (4 O), Zn at 1.87 Å (3 O)", "atoms_within_3.5_Å_of_the_moving_O_xyz": "O 0.00 0.00 0.00; Ga -0.71 -1.34 -0.99; Zn -1.19 1.34 0.41; Zn 1.86 -0.18 -0.02; O 0.35 -1.56 -2.40; O -0.95 -2.74 0.12; O 2.19 -2.08 -0.10; O -1.08 2.76 -0.86; O 2.77 1.43 0.48; O -0.41 2.49 1.92; O -2.45 -1.26 -1.69; O -2.82 1.39 1.39", "imaginary_wavenumber_cm⁻¹": 39}, "end": {"it_is": "an oxide ion", "its_anions": [{"atom": "O", "its_metals_(and_how_many_O_each_has)": "Zn at 1.99 Å (4 O), In at 2.18 Å (5 O), In at 2.19 Å (5 O), Zn at 2.22 Å (5 O)", "Bader_charge_e": -1.29}]}, "end_over_the_start_eV": {"r²SCAN": 0.32, "HSE06": 0.4, "DD-PBE0": 0.44, "HISS": 0.42}, "barrier_eV": {"r²SCAN": 0.63, "HSE06": 0.62, "DD-PBE0": 0.61, "HISS": 0.58, "HSE06, relaxed": 0.62}, "barrier's_range_across_methods": {"eV": 0.05, "percent_of_their_mean": 8}, "zero-point_change_eV": -0.01, "other_saddles_that_slow_it": [{"over_r²SCAN's_highest_eV": {"r²SCAN": -0.14, "HSE06": -0.06, "DD-PBE0": 0.0, "HISS": 0.06}, "imaginary_wavenumber_cm⁻¹": 41, "zero-point_change_eV": -0.05, "prefactor_THz": {"100 °C": 52.0, "250 °C": 42.0, "400 °C": 39.0}}], "rates": {"100 °C": {"prefactor_THz": 15.0, "log10_of_the_rate_per_second": {"r²SCAN": 4.7, "HSE06": 4.7, "DD-PBE0": 4.8, "HISS": 4.9, "HSE06, relaxed": 4.7}, "range_in_decades": 0.2}, "250 °C": {"prefactor_THz": 15.0, "log10_of_the_rate_per_second": {"r²SCAN": 7.1, "HSE06": 7.1, "DD-PBE0": 7.1, "HISS": 7.2, "HSE06, relaxed": 7.1}, "range_in_decades": 0.1}, "400 °C": {"prefactor_THz": 15.0, "log10_of_the_rate_per_second": {"r²SCAN": 8.5, "HSE06": 8.5, "DD-PBE0": 8.4, "HISS": 8.5, "HSE06, relaxed": 8.5}, "range_in_decades": 0.1}}, "notes": ["At the end, relaxing in HSE06 led to another structure, with a move of 0.8 Å, so that has no value.", "Its rates count the other saddle given too, while the barrier and the prefactor beside them are those of r²SCAN's highest alone. A height over it is from single points at both saddles, as the search left them, with spin tested only at a narrow gap. Relaxed HSE06 takes HSE06's."]}, {"hop": "the spare oxide ion moves on", "the_spare's_place_moves,_whichever_O_takes_it,_by_Å": 3.49, "saddles_on_the_way": 2, "film's_change": {"furthest_move": "O by 1.79 Å", "move_over_0.5_Å": "3 O and 1 Zn", "bonds_broken": "2 In–O, 1 Ga–O and 2 Zn–O", "bonds_made": "3 In–O and 1 Zn–O"}, "saddle": {"its_unstable_mode_moves_most": "O", "moving_O's_metals": "Ga at 1.84 Å (4 O), Zn at 2.17 Å (4 O), In at 2.20 Å (5 O)", "atoms_within_3.5_Å_of_the_moving_O_xyz": "O 0.00 0.00 0.00; Ga 1.17 -1.08 -0.92; Zn -0.69 -1.61 1.29; In -2.08 0.62 -0.39; O -2.16 -0.20 1.55; In 0.77 2.59 -0.13; O 1.72 -2.14 0.56; O -1.25 2.51 -0.40; O 0.32 -2.08 -2.22; O 2.37 -0.24 -1.94; O -2.46 -0.72 -1.87; O -1.62 -3.03 0.30", "imaginary_wavenumber_cm⁻¹": 70}, "end": {"it_is": "an oxide ion", "its_anions": [{"atom": "O", "its_metals_(and_how_many_O_each_has)": "Ga at 1.79 Å (4 O), Ga at 1.83 Å (4 O), Zn at 2.08 Å (5 O)", "Bader_charge_e": -1.3}]}, "end_over_the_start_eV": {"r²SCAN": 0.63, "HSE06": 0.73, "DD-PBE0": 0.79, "HISS": 0.78, "HSE06, relaxed": 0.74}, "barrier_eV": {"r²SCAN": 0.97, "HSE06": 1.09, "DD-PBE0": 1.17, "HISS": 1.21, "HSE06, relaxed": 1.1}, "barrier's_range_across_methods": {"eV": 0.24, "percent_of_their_mean": 22}, "zero-point_change_eV": -0.05, "rates": {"100 °C": {"prefactor_THz": 28.0, "log10_of_the_rate_per_second": {"r²SCAN": 0.4, "HSE06": -1.3, "DD-PBE0": -2.3, "HISS": -2.9, "HSE06, relaxed": -1.4}, "range_in_decades": 3.3}, "250 °C": {"prefactor_THz": 24.0, "log10_of_the_rate_per_second": {"r²SCAN": 4.1, "HSE06": 2.9, "DD-PBE0": 2.1, "HISS": 1.7, "HSE06, relaxed": 2.8}, "range_in_decades": 2.4}, "400 °C": {"prefactor_THz": 22.0, "log10_of_the_rate_per_second": {"r²SCAN": 6.1, "HSE06": 5.2, "DD-PBE0": 4.6, "HISS": 4.3, "HSE06, relaxed": 5.1}, "range_in_decades": 1.8}}}], "barriers_of_the_other_hops_that_were_found,_in_r²SCAN_at_the_lower_cutoff_eV": [1.19, 1.34, 1.43, 1.7]}, {"charge": "0", "start": {"it_is": "a peroxide ion", "bonds": ["O–O at 1.484 Å"], "its_anions": [{"atom": "O", "its_metals_(and_how_many_O_each_has)": "Ga at 1.84 Å (4 O)", "Bader_charge_e": -0.66}, {"atom": "O", "its_metals_(and_how_many_O_each_has)": "Zn at 1.90 Å (3 O), In at 2.18 Å (5 O)", "Bader_charge_e": -0.72}]}, "other_charges'_lowest_forms,_with_electrons_at_the_conduction_edge": {"−1": {"away_Å": 5.9, "over_this_start,_with_that_move_but_no_barrier_eV": {"r²SCAN": -0.67, "HSE06": -0.52, "DD-PBE0": -1.12, "HISS": -0.76, "HSE06, relaxed": -0.57}}, "−2": {"away_Å": 6.0, "over_this_start,_with_that_move_but_no_barrier_eV": {"r²SCAN": -1.67, "HSE06": -1.85, "DD-PBE0": -3.03, "HISS": -2.37, "HSE06, relaxed": -1.91}}}, "search": "36 relaxations at neighbouring places, 11 NEBs and 18 saddles, some of which may be the same", "hops": [{"hop": "the O–O bond passes to another pair of O", "saddles_on_the_way": 1, "film's_change": {"furthest_move": "O by 1.91 Å", "move_over_0.5_Å": "3 O, 1 Ga and 1 Zn", "bonds_broken": "1 Ga–O", "bonds_made": "1 In–O, 1 Ga–O and 1 Zn–O"}, "saddle": {"its_unstable_mode_moves_most": "O", "bonds": ["O–O at 2.073 Å", "O–O at 2.043 Å"], "its_anions": [{"atom": "O", "its_metals_(and_how_many_O_each_has)": "Zn at 1.87 Å (3 O), Ga at 1.96 Å (4 O), Zn at 2.07 Å (4 O)", "Bader_charge_e": -1.07}, {"atom": "O", "its_metals_(and_how_many_O_each_has)": "Ga at 1.94 Å (5 O)", "Bader_charge_e": -0.57}, {"atom": "O", "its_metals_(and_how_many_O_each_has)": "Zn at 1.91 Å (3 O), Ga at 1.97 Å (5 O), In at 2.27 Å (5 O)", "Bader_charge_e": -1.08}], "moving_O's_metals": "Ga at 1.94 Å (5 O)", "atoms_within_3.5_Å_of_the_moving_O_xyz": "O 0.00 0.00 0.00; Ga -0.34 -1.84 0.51; O 1.37 -1.46 -0.40; O -1.50 1.35 0.49; Zn -2.21 1.25 -1.24; O -2.18 -1.77 0.43; Zn 2.39 -0.32 -1.53; Zn -2.51 -0.10 1.57; O -0.06 -2.20 2.34", "imaginary_wavenumber_cm⁻¹": 328}, "end": {"it_is": "a peroxide ion", "bonds": ["O–O at 1.501 Å"], "its_anions": [{"atom": "O", "its_metals_(and_how_many_O_each_has)": "Ga at 2.00 Å (4 O), Zn at 2.08 Å (4 O), Zn at 2.17 Å (4 O)", "Bader_charge_e": -0.78}, {"atom": "O", "its_metals_(and_how_many_O_each_has)": "Ga at 1.97 Å (4 O)", "Bader_charge_e": -0.64}]}, "end_over_the_start_eV": {"r²SCAN": 0.71, "HSE06": 0.85, "DD-PBE0": 1.05, "HISS": 1.24, "HSE06, relaxed": 0.84}, "barrier_eV": {"r²SCAN": 1.48, "HSE06": 1.93, "DD-PBE0": 2.18, "HISS": 2.39, "HSE06, relaxed": 1.95}, "barrier's_range_across_methods": {"eV": 0.91, "percent_of_their_mean": 46}, "zero-point_change_eV": -0.12, "rates": {"100 °C": {"prefactor_THz": 110.0, "log10_of_the_rate_per_second": {"r²SCAN": -6.0, "HSE06": -12.0, "DD-PBE0": -15.4, "HISS": -18.3, "HSE06, relaxed": -12.2}, "range_in_decades": 12.3}, "250 °C": {"prefactor_THz": 59.0, "log10_of_the_rate_per_second": {"r²SCAN": -0.5, "HSE06": -4.8, "DD-PBE0": -7.2, "HISS": -9.3, "HSE06, relaxed": -5.0}, "range_in_decades": 8.8}, "400 °C": {"prefactor_THz": 45.0, "log10_of_the_rate_per_second": {"r²SCAN": 2.5, "HSE06": -0.8, "DD-PBE0": -2.7, "HISS": -4.3, "HSE06, relaxed": -0.9}, "range_in_decades": 6.8}}}], "barriers_of_the_other_hops_that_were_found,_in_r²SCAN_at_the_lower_cutoff_eV": [1.76, 1.83, 1.93, 1.95, 2.22], "notes": ["r²SCAN's search found a way at about 1.49 eV on which its charge or spin doesn't stay in place, and which isn't counted.", "r²SCAN's search also met a minimum 0.12 eV under the start, with the defect 4.7 Å away and 5 of the atoms moved by over 0.5 Å.", "In r²SCAN, HSE06, DD-PBE0, HISS and relaxed HSE06, another charge's lowest form lies under the top of every hop that was found, so it may sooner change its charge in a film that has free electrons. Doing so in place may take more."]}], "note_on_the_runs": "A run of rough relaxations has up to four, with the time of all and the steps of the longest.", "run_times": ["rough r²SCAN relaxations of a search, in our DFT code, 15 runs (169 atoms): 659 to 2,916 s each on 4 vCPUs (AMD EPYC, Intel Xeon).", "rough r²SCAN bands, with their saddles and descents, in our DFT code, 35 runs (169 atoms): 412 to 8,878 s each on 4 vCPUs (AMD EPYC, Intel Xeon).", "r²SCAN saddle search and single point, in our DFT code, 3 runs (169 atoms): 306 to 1,363 s each on 8 vCPUs (AMD EPYC, AMD EPYC 9755).", "single points in HSE06, DD-PBE0, HISS, with the search for lower states, in our DFT code, 6 runs (169 atoms): 42 to 337 s each on one H100.", "HSE06 saddle search and single point, in our DFT code, 3 runs (169 atoms): 39 to 44 s each on one H100.", "r²SCAN relaxation and single point, in our DFT code, 3 runs (169 atoms): 191 to 564 s each on 8 vCPUs (AMD EPYC, AMD EPYC 9755, Intel Xeon).", "HSE06 relaxation and single point, in our DFT code, 3 runs (169 atoms): 24 to 38 s each on one H100.", "the whole cell's rough r²SCAN force constants, by finite differences, in our DFT code, 6 runs (169 atoms): 198 to 348 s each on one H100.", "single points in r²SCAN, HSE06, DD-PBE0, HISS, with the search for lower states, in our DFT code, 2 runs (169 atoms): 44 to 49 s each on one H100."]}